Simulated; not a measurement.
{"formula": "Cs2KScAt6", "space_group": "Fm-3m", "property": "Bader charges", "method": {"name": "r²SCAN+rVV10, with Bader's analysis of the density", "program": "our DFT code", "known_error": "In our tests on over 100 crystals, our DFT code's and VASP's mean charges of an element differed by 0.01 e in the median, and by about 0.3 e at most, in perchlorates, where our DFT code's match a calculation with all the electrons."}, "notes": ["A Bader charge is not an oxidation state: in a salt it's usually smaller, and in an alloy it also counts how the atoms share the space.", "Our own script averages the atoms' charges, and gives any maximum of the density on a bond between two like atoms of a non-metal or metalloid to those atoms.", "The values leave out spin–orbit coupling.", "The remaining notes are on the crystal's structure and ground state.", "Nearly all the compounds of At from which the hull is built are copies of like elements' compounds, so a missing competing phase is likelier than usual.", "Spin–orbit coupling, left out unless a result names it, is strong in At. In our r²SCAN tests it raised four astatides' formation energies by 0.2 eV per At atom, lowered KAtF₄'s by as much, and narrowed the astatides' gaps by up to 0.9 eV.", "The gap in r²SCAN+rVV10 is typically 20 to 30% too narrow, by our tests.", "With spin–orbit coupling a gap in r²SCAN+rVV10 is usually too narrow, so it needn't be nearer the real one than the gap without."], "values": {"mean_charges_e": {"Cs": 0.86, "K": 0.78, "Sc": 1.75, "At": -0.71}, "mean_basin_volumes_Å3": {"Cs": 47.1, "K": 20.2, "Sc": 11.8, "At": 61.1}}, "structure": {"cell": {"a": 12.578}, "sites": [["Cs", "8c", 0.25, 0.25, 0.25], ["K", "4a", 0, 0, 0], ["Sc", "4b", 0.5, 0.5, 0.5], ["At", "24e", 0.265, 0, 0]], "relaxed_in": "r²SCAN+rVV10", "starting_structure": "a guess, made by putting other elements into another crystal's structure, with its cell estimated from like compounds, by learned potentials and a fit to DFT's volumes"}, "ground_state": {"method": "r²SCAN+rVV10", "program": "our DFT code", "energy_above_hull_meV_per_atom": 55, "magnetic_order": "none"}, "run_times": {"this_property": ["Our DFT code, r²SCAN+rVV10 single point with Bader charges (10 atoms, 5×5×5 k-mesh): 39 s on 4 vCPUs (Intel Xeon)."]}}